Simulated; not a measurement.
{"formula": "Mg2(SeO3)F2", "space_group": "Pnma", "property": "dielectric response", "method": {"name": "r²SCAN perturbation theory, at 0 K", "program": "dft", "known_error": "In our tests against measurements, in r²SCAN, electronic permittivities of main-group and closed-shell compounds were typically 4% too high (65 crystals), and static ones under 20 were 4% off (85, mostly measured at room temperature)."}, "notes": ["The indices and the reflectance, at normal incidence, hold well below the gap and above the vibrations, and the polarisability is by Clausius and Mossotti's relation. A single permittivity is a mean over directions, and the single index and the reflectance follow from the mean electronic permittivity. The principal indices are listed lowest first, and the birefringence is their spread.", "Tensors have x along a and y in the plane of a and b, and a Born tensor is that of the atom at its site's listed position, with a row for each direction of the field. An element's sites are numbered in the structure's order.", "The listed frequencies are harmonic, at Γ and transverse, with each degenerate set given once. Stability away from Γ wasn't calculated.", "The remaining notes are on the crystal's structure and ground state.", "The gap in r²SCAN is typically 20 to 30% too narrow, by our tests."], "structure": {"cell": {"a": 7.156, "b": 10.107, "c": 5.193}, "sites": [["Mg", "8d", 0.0938, 0.0629, 0.2469], ["Se", "4c", 0.3193, 0.25, 0.8477], ["O", "4c", 0.163, 0.25, 0.1027], ["O", "8d", 0.0407, 0.621, 0.4273], ["F", "8d", 0.159, 0.5417, 0.9251]], "relaxed_in": "r²SCAN", "starting_structure": "a guess, made by putting other elements into another crystal's structure, and relaxing or resizing it with learned potentials"}, "values": {"static_permittivity": 6.66, "electronic_permittivity": 2.68, "ionic_permittivity": 3.98, "refractive_index": 1.64, "principal_refractive_indices": [1.582, 1.664, 1.667], "birefringence": 0.086, "reflectance_below_the_gap": 0.059, "electronic_polarisability_Å3_per_formula_unit": 8.06, "static_permittivity_tensor": [[7.08, 0, 0], [0, 7.32, 0], [0, 0, 5.58]], "electronic_permittivity_tensor": [[2.77, 0, 0], [0, 2.78, 0], [0, 0, 2.5]], "born_charges_e": [{"site": "Mg", "mean": 2.17, "tensor": [[2.07, 0.22, -0.16], [0, 2.32, 0.03], [-0.04, -0.22, 2.12]]}, {"site": "Se", "mean": 2.61, "tensor": [[3.02, 0, -0.31], [0, 2.87, 0], [-0.25, 0, 1.94]]}, {"site": "O1", "mean": -1.52, "tensor": [[-1.73, 0, 1.02], [0, -1.2, 0], [0.4, 0, -1.62]]}, {"site": "O2", "mean": -1.57, "tensor": [[-1.53, -0.52, 0.39], [-0.69, -2.06, 0.48], [0.04, -0.05, -1.12]]}, {"site": "F", "mean": -1.15, "tensor": [[-1.19, 0.09, -0.01], [0.02, -1.1, 0.03], [0.04, 0.03, -1.16]]}], "infrared_active_frequencies_cm-1": [118, 122, 138, 155, 176, 180, 193, 209, 223, 243, 272, 281, 292, 307, 311, 329, 345, 377, 378, 383, 386, 405, 412, 420, 448, 451, 486, 524, 533, 688, 711, 750, 837, 839], "permittivity_that_each_adds": [0.07, 0.06, 0.11, 0.2, 0.03, 0.02, 0.01, 0.34, 0.16, 0.0, 0.05, 0.1, 0.19, 0.51, 0.0, 0.0, 0.02, 0.37, 0.39, 0.15, 0.4, 0.0, 0.07, 0.09, 0.0, 0.03, 0.04, 0.08, 0.09, 0.13, 0.04, 0.18, 0.03, 0.02], "other_optical_frequencies_cm-1": [99, 117, 131, 137, 146, 153, 159, 169, 178, 189, 199, 200, 204, 218, 220, 223, 238, 238, 239, 253, 262, 278, 278, 287, 293, 299, 314, 318, 319, 330, 340, 352, 358, 358, 363, 365, 379, 393, 404, 412, 417, 423, 446, 447, 456, 462, 464, 498, 500, 500, 503, 518, 690, 727, 739, 815, 854, 859, 867], "highest_polar_longitudinal_frequency_cm-1": 866}, "ground_state": {"method": "r²SCAN", "program": "dft", "energy_above_hull_meV_per_atom": 0, "magnetic_order": "none"}, "notes_on_the_results": {"notes": ["Of the 3.98 that the ions add to the mean permittivity, 0.51 comes from the vibration at 307 cm⁻¹ (kinetic energy 52% Mg and 32% F), 0.40 from that at 386 cm⁻¹ (44% F, 30% O and 25% Mg) and 0.39 from that at 378 cm⁻¹ (47% F and 44% Mg). The lowest vibration that adds 0.1 or more is at 138 cm⁻¹ (45% Se, 38% O and 11% Mg), and adds 0.11. The polar vibrations' mean frequency, weighted by what each adds and taken over inverse squares, is 273 cm⁻¹. That leaves out those under 122 cm⁻¹, which together add only 0.07.", "The lowest optical vibration's kinetic energy is 33% Se, 31% Mg, 19% F and 17% O, and the highest one's 88% O and 11% Se.", "The structure's symmetry forbids piezoelectricity."]}, "run_times": {"this_property": ["r²SCAN DFPT Γ-point phonons, permittivity and Born charges with their ground state (32 atoms, 36 k-points, further k-points of its own for the field's response): 78 s on 16 vCPUs (AMD EPYC)."]}}